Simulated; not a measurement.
{"series": "Wet etching of Si(CH₃)(OH)₂–OSiH₃ by H₃O⁺ (hydrolysis)", "what_changes": "the number of explicit waters", "about": "These values are gathered from the members' own records, and the series may have further members that aren't given here. A pair of members is compared in the methods that have both. The methods disagree on it if two put it in opposite orders, each by more than any stated margin, and it's otherwise too close to tell if one is within that margin. Signs are counted likewise. A percentage is null where the mean size is within the margin. Agreement between methods doesn't show that they're right.", "quantities": [{"quantity": "the free-energy barrier at 25 °C, in kJ/mol, as the largest rise from the separate reactants, their complex or an intermediate", "methods_and_checks": ["Each cluster is a free molecule, whose name gives the bond that breaks after a dash, or as atoms 1 and 2 of its SMILES, and one step's rate isn't a film's etch rate. The functionals' values are def2-TZVPD single points by PySCF 2.15.1, in SMD water unless another continuum is named, on B3LYP-D4's structures, which a learned potential proposed, and with B3LYP-D4's vibrations. Any CCSD(T) is Psi4 1.11's DLPNO, with MP2's correction to the basis limit and ωB97M-V's solvation. The separate reactants are the cluster alone, and the etchant with its waters, each at 1 mol/L but for water, which is pure. Every method's barrier is along the path whose top is the lowest found by ωB97M-V, though it may start from a minimum beside that path, and every method's highest free energy is on that same path, which needn't be the lowest by the other methods. These calculations missed their check against measurements. ωB97M-V's barriers are 13 kJ/mol (17%) off on average for molecules in water, and order 49 of 53 clearly different pairs rightly, but its differences are about as far off as the measured ones are large. Against films' etch rates it's 27 kJ/mol (30%) off for Si, Ge and their compounds, and 44 (54%) too low for metals' oxides. It orders only 24 of 35 clear pairs of films rightly, and wrongly makes nitride faster than silica in dilute HF, and Ge slower than Si in H₂O₂.", {"for": ["no further water molecules", "1 further water molecule"], "about": "The continuum alone hydrates a small ion too weakly, so with few waters the separate reactants lie too high, by tens of kJ/mol where there are none, and the levels above them are too low. The barrier can still be much higher, with so little water to carry a proton or hydrate the group that leaves."}, "Water's own path also runs in such a bath, so a barrier above water's doesn't mean that this etchant slows the step.", {"for": ["2 further water molecules", "3 further water molecules", "4 further water molecules", "6 further water molecules"], "about": "H₃O⁺ has to stay beside the bond, and one of its own few waters attacks, so its barrier is probably higher than in a bath. "}], "members": [{"member": "no further water molecules", "note": "Associative.", "ωB97M-V": 69.5, "PBE0-D3(BJ)": 80.0, "r²SCAN-D4": 80.4, "LC-ωPBE-D3(BJ)": 76.1, "CCSD(T)": 70.9, "ωB97M-V in C-PCM": 55.3}, {"member": "1 further water molecule", "note": "Associative.", "ωB97M-V": 77.6, "PBE0-D3(BJ)": 82.4, "r²SCAN-D4": 84.5, "LC-ωPBE-D3(BJ)": 81.0, "CCSD(T)": 81.3, "ωB97M-V in C-PCM": 66.9}, {"member": "2 further water molecules", "note": "Associative.", "PBE0-D3(BJ)": 88.5, "r²SCAN-D4": 87.4, "LC-ωPBE-D3(BJ)": 89.8, "CCSD(T)": 92.3, "ωB97M-V in C-PCM": 81.1}, {"member": "3 further water molecules", "note": "Associative.", "PBE0-D3(BJ)": 87.5, "r²SCAN-D4": 85.2, "LC-ωPBE-D3(BJ)": 88.7, "CCSD(T)": 94.6, "ωB97M-V in C-PCM": 86.9}, {"member": "4 further water molecules", "note": "Associative.", "PBE0-D3(BJ)": 82.1, "r²SCAN-D4": 79.0, "LC-ωPBE-D3(BJ)": 83.3}, {"member": "6 further water molecules", "note": "Associative.", "PBE0-D3(BJ)": 81.3, "r²SCAN-D4": 78.3, "LC-ωPBE-D3(BJ)": 84.2, "ωB97M-V in C-PCM": 78.2}]}, {"quantity": "the path's highest free energy above the separate reactants at 25 °C, in kJ/mol", "methods_and_checks": ["Each cluster is a free molecule, whose name gives the bond that breaks after a dash, or as atoms 1 and 2 of its SMILES, and one step's rate isn't a film's etch rate. The functionals' values are def2-TZVPD single points by PySCF 2.15.1, in SMD water unless another continuum is named, on B3LYP-D4's structures, which a learned potential proposed, and with B3LYP-D4's vibrations. Any CCSD(T) is Psi4 1.11's DLPNO, with MP2's correction to the basis limit and ωB97M-V's solvation. The separate reactants are the cluster alone, and the etchant with its waters, each at 1 mol/L but for water, which is pure. Every method's barrier is along the path whose top is the lowest found by ωB97M-V, though it may start from a minimum beside that path, and every method's highest free energy is on that same path, which needn't be the lowest by the other methods. These calculations missed their check against measurements. ωB97M-V's barriers are 13 kJ/mol (17%) off on average for molecules in water, and order 49 of 53 clearly different pairs rightly, but its differences are about as far off as the measured ones are large. Against films' etch rates it's 27 kJ/mol (30%) off for Si, Ge and their compounds, and 44 (54%) too low for metals' oxides. It orders only 24 of 35 clear pairs of films rightly, and wrongly makes nitride faster than silica in dilute HF, and Ge slower than Si in H₂O₂.", {"for": ["no further water molecules", "1 further water molecule"], "about": "The continuum alone hydrates a small ion too weakly, so with few waters the separate reactants lie too high, by tens of kJ/mol where there are none, and the levels above them are too low. The barrier can still be much higher, with so little water to carry a proton or hydrate the group that leaves."}, "Water's own path also runs in such a bath, so a barrier above water's doesn't mean that this etchant slows the step.", {"for": ["2 further water molecules", "3 further water molecules", "4 further water molecules", "6 further water molecules"], "about": "H₃O⁺ has to stay beside the bond, and one of its own few waters attacks, so its barrier is probably higher than in a bath. "}], "members": [{"member": "no further water molecules", "ωB97M-V": 62.3, "PBE0-D3(BJ)": 63.8, "r²SCAN-D4": 67.4, "LC-ωPBE-D3(BJ)": 64.3, "CCSD(T)": 67.0, "ωB97M-V in C-PCM": 37.3}, {"member": "1 further water molecule", "ωB97M-V": 77.6, "PBE0-D3(BJ)": 82.4, "r²SCAN-D4": 84.5, "LC-ωPBE-D3(BJ)": 81.0, "CCSD(T)": 81.3, "ωB97M-V in C-PCM": 66.9}, {"member": "2 further water molecules", "PBE0-D3(BJ)": 88.5, "r²SCAN-D4": 87.4, "LC-ωPBE-D3(BJ)": 89.8, "CCSD(T)": 92.3, "ωB97M-V in C-PCM": 81.1}, {"member": "3 further water molecules", "PBE0-D3(BJ)": 87.5, "r²SCAN-D4": 85.2, "LC-ωPBE-D3(BJ)": 88.7, "CCSD(T)": 94.6, "ωB97M-V in C-PCM": 86.9}, {"member": "4 further water molecules", "PBE0-D3(BJ)": 82.1, "r²SCAN-D4": 79.0, "LC-ωPBE-D3(BJ)": 83.3}, {"member": "6 further water molecules", "PBE0-D3(BJ)": 81.3, "r²SCAN-D4": 78.3, "LC-ωPBE-D3(BJ)": 84.2, "ωB97M-V in C-PCM": 78.2}]}]}